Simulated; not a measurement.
{"material": "amorphous Si₇₄Y₂₁Ta₅ oxide", "family": "silicate, aluminate and oxynitride glasses", "design": {"Al": 0, "Mg": 0, "Sr": 0, "La": 0, "Y": 21, "Sc": 0, "Ta": 5, "Ti": 0, "nitrogen": 0}, "nominal_atomic_percent": {"Si": 25.34, "Y": 7.19, "Ta": 1.71, "O": 65.75}, "method": "One small cell of this glass, which a learned potential quenched from the melt. r²SCAN in the DFT code relaxed the atoms without spin, in a cell whose volume the potential had set, and HSE06 was run on the result. A gap lies between a cell's highest filled and lowest empty levels at Γ, so tail and defect states count. The formation energy is from the elements' crystals and O₂ and N₂ molecules, with no correction. The quench is many orders of magnitude faster than any real melt's, and the glass has no hydrogen or pores, so a deposited film may be denser or lighter. This composition may crystallise or unmix when it is really melted.", "check_against_measurements": "None of these values has been checked against measurements.", "atoms_in_the_cell": {"O": 53, "Si": 20, "Ta": 1, "Y": 7}, "shows_crystalline_order": false, "formation_energy_ev_per_atom": -3.106, "r2scan_gap_ev": 4.68, "hse06_gap_ev": 5.833, "relaxation": {"converged": true, "steps": 7, "energy_change_ev": -0.138, "largest_force_left_ev_per_angstrom": 0.058}, "structure_from_the_learned_potential": {"cubic_cell_side_angstrom": 10.619, "positions_angstrom": {"O": [[5.371, 2.183, 10.512], [7.009, 0.602, 9.032], [4.188, 10.169, 1.611], [9.108, 4.81, 8.714], [6.674, 5.201, 1.063], [7.42, 2.488, 4.365], [8.902, 8.145, 3.445], [6.253, 0.331, 2.9], [6.998, 3.189, 8.658], [10.024, 10.172, 2.316], [4.862, 6.947, 0.313], [2.102, 5.928, 0.285], [4.639, 4.57, 9.896], [9.584, 2.583, 2.452], [4.521, 5.984, 6.047], [0.695, 9.294, 8.137], [0.345, 4.27, 4.068], [7.988, 2.177, 0.323], [6.692, 5.839, 9.126], [0.98, 5.058, 8.851], [2.309, 7.282, 8.521], [0.07, 7.442, 9.855], [5.403, 1.926, 5.676], [1.694, 0.515, 1.62], [8.74, 9.224, 9.314], [8.444, 10.515, 4.592], [2.768, 9.97, 3.744], [7.446, 7.46, 6.287], [6.763, 9.744, 0.542], [1.738, 5.647, 5.779], [9.04, 5.071, 2.328], [3.263, 6.639, 3.783], [2.195, 0.559, 5.937], [6.214, 8.734, 8.701], [1.569, 8.451, 1.579], [0.055, 3.832, 6.741], [3.953, 2.414, 8.315], [2.704, 3.112, 10.557], [5.759, 10.045, 5.799], [0.169, 10.09, 10.542], [3.555, 9.465, 7.931], [3.503, 4.089, 4.645], [2.143, 8.542, 6.033], [5.428, 3.608, 3.101], [3.154, 4.447, 2.094], [7.255, 5.612, 4.37], [7.438, 4.872, 6.755], [9.655, 5.958, 5.662], [0.695, 3.934, 1.354], [5.772, 8.304, 2.54], [10.512, 2.629, 9.199], [0.277, 9.651, 4.657], [3.419, 1.889, 2.969]], "Si": [[7.157, 9.66, 9.547], [6.853, 2.016, 9.797], [10.241, 4.054, 2.643], [0.303, 4.931, 5.561], [10.486, 3.982, 8.361], [5.798, 9.766, 1.86], [3.218, 5.725, 5.087], [8.037, 6.106, 5.732], [2.169, 8.683, 7.674], [1.346, 6.457, 9.521], [2.178, 4.368, 0.823], [7.553, 4.693, 8.392], [4.153, 3.042, 9.755], [0.737, 9.776, 1.454], [9.523, 9.57, 3.798], [1.804, 9.876, 5.105], [10.328, 8.976, 9.398], [3.844, 3.449, 3.163], [3.068, 0.377, 2.511], [5.695, 5.682, 10.456]], "Ta": [[6.719, 0.741, 4.697]], "Y": [[4.049, 0.79, 6.967], [5.843, 4.02, 5.316], [3.518, 7.515, 1.896], [7.427, 3.341, 2.212], [10.254, 1.813, 0.496], [5.482, 8.073, 6.874], [7.527, 6.807, 2.553]]}}, "structure_relaxed_by_dft": {"cubic_cell_side_angstrom": 10.619, "positions_angstrom": {"O": [[5.387, 2.216, 10.524], [7.016, 0.63, 9.023], [4.197, 10.201, 1.635], [9.101, 4.803, 8.724], [6.656, 5.144, 1.076], [7.444, 2.504, 4.41], [8.896, 8.111, 3.406], [6.25, 0.448, 2.866], [6.979, 3.218, 8.669], [10.018, 10.134, 2.284], [4.891, 6.952, 0.363], [2.105, 5.91, 0.267], [4.614, 4.598, 9.899], [9.595, 2.525, 2.436], [4.486, 6.014, 6.081], [0.718, 9.295, 8.134], [0.357, 4.222, 4.061], [7.999, 2.173, 0.315], [6.697, 5.851, 9.166], [0.978, 5.047, 8.839], [2.304, 7.266, 8.491], [0.088, 7.45, 9.86], [5.334, 1.909, 5.585], [1.691, 0.52, 1.651], [8.772, 9.267, 9.354], [8.407, 10.473, 4.518], [2.77, 9.941, 3.751], [7.496, 7.49, 6.281], [6.774, 9.801, 0.552], [1.715, 5.649, 5.762], [9.014, 5.0, 2.365], [3.286, 6.64, 3.795], [2.147, 0.522, 5.942], [6.25, 8.743, 8.742], [1.594, 8.457, 1.593], [0.036, 3.828, 6.736], [3.975, 2.435, 8.311], [2.701, 3.108, 10.546], [5.779, 10.074, 5.826], [0.221, 10.091, 10.541], [3.572, 9.435, 7.864], [3.504, 4.094, 4.659], [2.105, 8.497, 6.008], [5.421, 3.605, 3.118], [3.141, 4.438, 2.1], [7.216, 5.629, 4.388], [7.408, 4.903, 6.769], [9.636, 5.932, 5.615], [0.684, 3.92, 1.345], [5.805, 8.371, 2.559], [10.514, 2.632, 9.185], [0.258, 9.611, 4.632], [3.411, 1.892, 3.0]], "Si": [[7.18, 9.698, 9.554], [6.857, 2.042, 9.792], [10.233, 3.995, 2.648], [0.29, 4.914, 5.544], [10.471, 3.987, 8.35], [5.819, 9.822, 1.87], [3.216, 5.734, 5.105], [8.024, 6.115, 5.734], [2.179, 8.667, 7.642], [1.349, 6.451, 9.506], [2.172, 4.359, 0.82], [7.543, 4.717, 8.397], [4.16, 3.059, 9.746], [0.757, 9.767, 1.457], [9.513, 9.538, 3.767], [1.778, 9.843, 5.106], [10.362, 8.987, 9.395], [3.837, 3.456, 3.18], [3.061, 0.384, 2.547], [5.693, 5.676, 10.487]], "Ta": [[6.719, 0.756, 4.69]], "Y": [[4.019, 0.797, 6.93], [5.827, 3.99, 5.337], [3.575, 7.594, 1.953], [7.415, 3.277, 2.22], [10.244, 1.789, 0.46], [5.532, 8.108, 6.88], [7.53, 6.759, 2.554]]}}, "run_times": ["a learned potential's quench at 7 K/ps in LAMMPS, 4 melts to a run, 4 runs (400 to 403 atoms): 3,571 to 4,142 s each on 4 vCPUs (AMD EPYC).", "a learned potential's quench of 6 small cells in LAMMPS (82 atoms): 215 s on 4 vCPUs (AMD EPYC).", "r²SCAN relaxation, 6 runs (79 to 82 atoms): 60 to 93 s each on 16 vCPUs (Intel Xeon).", "r²SCAN single point, 6 runs (79 to 82 atoms): 8 to 16 s each on 16 vCPUs (Intel Xeon).", "HSE06 single point, 6 runs (79 to 82 atoms): 21 to 43 s each on 16 vCPUs (Intel Xeon)."]}